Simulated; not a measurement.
{"formula": "PtPoBr2", "space_group": "P2_1/m", "property": "Bader charges", "method": {"name": "r²SCAN+rVV10, with Bader's analysis of the density", "program": "our DFT code", "known_error": "In our tests on over 100 crystals, our DFT code's and VASP's mean charges of an element differed by 0.01 e in the median, and by about 0.3 e at most, in perchlorates, where our DFT code's match a calculation with all the electrons."}, "notes": ["Sites are numbered by element in the order of the structure's list, and are given only where an element's atoms differ by 0.05 e or more.", "A Bader charge is not an oxidation state: in a salt it's usually smaller, and in an alloy it also counts how the atoms share the space.", "Our own script averages the atoms' charges, and gives any maximum of the density on a bond between two like atoms of a non-metal or metalloid to those atoms.", "The values leave out spin–orbit coupling.", "The remaining notes are on the crystal's structure and ground state.", "Nearly all the compounds of Po from which the hull is built are copies of like elements' compounds, so a missing competing phase is likelier than usual.", "With spin–orbit coupling a gap in r²SCAN+rVV10 is usually too narrow, so it needn't be nearer the real one than the gap without."], "caution": "The crystal's structure or ground state is in some doubt; see the notes after the results.", "structure": {"cell": {"a": 6.932, "b": 3.978, "c": 8.188, "beta": 108.2}, "sites": [["Pt", "2e", 0.2446, 0.25, 0.4893], ["Po", "2e", 0.5145, 0.25, 0.3174], ["Br", "2e", 0.0112, 0.25, 0.6833], ["Br", "2e", 0.7181, 0.25, 0.9489]], "relaxed_in": "r²SCAN+rVV10", "starting_structure": "a guess, made by putting other elements into another crystal's structure, with its cell estimated from like compounds, by learned potentials and a fit to DFT's volumes"}, "values": {"mean_charges_e": {"Pt": -0.24, "Po": 1.02, "Br": -0.39}, "charges_of_unlike_sites_e": {"Br1": -0.28, "Br2": -0.5}, "mean_basin_volumes_Å3": {"Pt": 21.5, "Po": 24.6, "Br": 30.6}}, "ground_state": {"method": "r²SCAN+rVV10", "program": "our DFT code", "energy_above_hull_meV_per_atom": 0, "magnetic_order": "none"}, "notes_on_the_results": {"notes": ["The remaining notes are on the crystal's structure and ground state.", "The crystal's relaxation began in space group P-1 with 8 atoms in the primitive cell, and ended within 0.03 Å of the higher symmetry of space group P2_1/m.", "In our tests on compounds of Rh, Ir, Pd, Pt or Au with oxygen or a halogen, so narrow a gap in r²SCAN+rVV10 was typically 45 to 65% narrower than HSE06's, which may itself be too wide."]}, "run_times": {"this_property": ["Our DFT code, r²SCAN+rVV10 single point with Bader charges (8 atoms, 192 k-points): 19 s on 16 vCPUs (Intel Xeon)."]}}